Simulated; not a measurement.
{"material": "A monolayer of NbOCl₂, of NbOI₂'s type, with added electrons or holes", "series": ["A monolayer of NbOCl₂, of NbOI₂'s type: the density of added electrons changes"], "method": "Plane-wave PAW DFT in VASP, for free-standing layers, in r²SCAN+rVV10, PBEsol, PBEsol with spin–orbit coupling and LDA at 700 eV and 22×14 k-points. Each method's structures were relaxed with no field or carriers, and their atoms are held, so only the electrons respond. Electrons are added, or for a negative density taken away, with Fermi–Dirac fillings at 300 K and a truncated Coulomb interaction. So their field is the same on both sides, as between two distant, equal gates. A point is null where that field would pull the electrons out into the vacuum. Energies are the electrons' free energies. There is no magnetism, and spin–orbit coupling only where it's named, though it can decide which valleys the carriers fill. VASP's BRMIX warning comes at the first mixing, since the runs start from neutral atoms. Each layer's type of structure is assumed, and it may never have been made in that form. The FFT grids are set by hand, so that compared runs share them, and VASP warns wherever one is under its accurate size.", "definitions": "The layer has metal–oxygen chains along x, which halogens bridge along y, in a rectangular cell of 8 atoms. Its polar shift is the metals' along x, from midway between their oxygens. The pairing is the difference between the long and short metal–metal distances along y. The top of the reversal is the highest point of the path by which every cell reverses at once, with the lattice held and with no field or carriers. The opposite polarity is the polar form's mirror image, with the same values. Each list runs over the stated points.", "known_errors": ["The response to carriers wasn't checked against measurements in these layers.", "With the atoms held, the lattice's own response is missing."], "added_electrons_1e13_per_cm2": [-10, -3, -1, 0, 1, 3], "polar form": {"Fermi_level_over_the_carriers'_band_edge_meV": {"r²SCAN+rVV10": [16.0, 54.0, 83.0, null, 17.0, 77.0], "PBEsol": [6.0, 34.0, 62.0, null, 17.0, 76.0], "PBEsol with spin–orbit coupling": [6.0, 34.0, 62.0, null, 17.0, 75.0], "LDA": [-5.0, 26.0, 55.0, null, 12.0, 65.0]}}, "energies_meV_per_cell": {"the top of the reversal over the polar form": {"r²SCAN+rVV10": [26.15, 22.37, 21.21, 20.62, 17.37, 10.97], "PBEsol": [25.24, 21.43, 20.22, 19.6, 16.39, 10.03], "LDA": [4.7, 3.34, 2.9, 2.68, 1.45, -1.0]}}, "r²SCAN+rVV10_structure_of_the_polar_form": {"cell_A": [[3.8656, 0.0, 0.0], [0.0, 6.6802, 0.0], [0.0, 0.0, 18.0]], "fractional_positions": {"Nb": "0.0394 0.7809 0.5000; 0.0394 0.2191 0.5000", "O": "0.5090 0.7723 0.5000; 0.5090 0.2277 0.5000", "Cl": "0.0045 0.0000 0.6084; 0.0045 0.0000 0.3916; 0.9980 0.5000 0.5935; 0.9980 0.5000 0.4065"}}, "run_times": ["r²SCAN+rVV10 relaxation in VASP, 3 runs (8 atoms): 391 to 1,454 s each on 16 vCPUs (AMD EPYC).", "r²SCAN+rVV10 relaxation in VASP, 5 runs (8 atoms): 233 to 1,830 s each on 32 vCPUs (AMD EPYC).", "r²SCAN+rVV10 elastic band in VASP, 4 runs (8 atoms): 1,998 to 2,796 s each on 32 vCPUs (AMD EPYC).", "r²SCAN+rVV10 single point with carriers in VASP, 11 runs (8 atoms): 677 to 1,653 s each on 32 vCPUs (AMD EPYC, Intel Xeon).", "single point with carriers in VASP, with no result as it stopped with an error, 3 runs: 26 to 46 s each on 32 vCPUs (AMD EPYC).", "single point with carriers in VASP, with no result as it ran out of memory, 3 runs: 12 to 43 s each on 32 vCPUs (Intel Xeon).", "r²SCAN+rVV10 single point with carriers in VASP (8 atoms): 2,266 s on 60 vCPUs (Intel Xeon).", "PBEsol relaxation in VASP, 5 runs (8 atoms): 272 to 1,451 s each on 16 vCPUs (AMD EPYC).", "PBEsol elastic band in VASP, 2 runs (8 atoms): 1,814 to 2,273 s each on 32 vCPUs (AMD EPYC).", "PBEsol single point with carriers in VASP, 10 runs (8 atoms): 358 to 717 s each on 32 vCPUs (AMD EPYC, Intel Xeon).", "PBEsol single point with carriers in VASP, 2 runs (8 atoms): 866 to 2,408 s each on 60 vCPUs (AMD EPYC, Intel Xeon).", "PBEsol single point with carriers and spin–orbit coupling in VASP, 6 runs (8 atoms): 1,918 to 3,305 s each on 32 vCPUs (AMD EPYC, Intel Xeon).", "LDA relaxation in VASP, 6 runs (8 atoms): 388 to 1,856 s each on 16 vCPUs (AMD EPYC, Intel Xeon).", "LDA elastic band in VASP, 2 runs (8 atoms): 1,933 to 2,743 s each on 32 vCPUs (AMD EPYC).", "LDA single point with carriers in VASP, 12 runs (8 atoms): 328 to 2,406 s each on 32 vCPUs (AMD EPYC, Intel Xeon)."]}